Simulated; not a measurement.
{"formula": "Cu4GeP8", "space_group": "I4_1/a", "property": "effective masses", "method": {"name": "r²SCAN without spin–orbit coupling or phonons, as the bare bands' conductivity masses, averaged over each edge's carriers at 300 K", "program": "The DFT code and BoltzTraP2 26.3.1", "known_error": "In our tests against HSE06 with spin–orbit coupling, r²SCAN's mean masses were 8% off for the electrons of 12 semiconductors and 13% off for the holes of nine, which were mostly too light."}, "notes": ["A carrier's mass is the harmonic mean over directions.", "The distance to the next band is the least at one k-point, among the states within 0.1 eV of the edge.", "Coordinates of k are in the reciprocal axes of the conventional cell.", "The remaining notes are on the crystal's structure and ground state.", "The gap in r²SCAN is typically 20 to 30% too narrow, by our tests."], "structure": {"origin_choice": 2, "cell": {"a": 12.269, "c": 5.708}, "sites": [["Cu", "16f", 0.0112, 0.0456, 0.6911], ["Ge", "4a", 0, 0.25, 0.125], ["P", "16f", 0.0914, 0.1333, 0.3782], ["P", "16f", 0.1536, 0.478, 0.1022]], "relaxed_in": "r²SCAN", "starting_structure": "a guess, made by putting other elements into another crystal's structure, and relaxing or resizing it with learned potentials"}, "values": {"electron_mass_mₑ": 0.38, "electron_masses_by_direction_mₑ": {"in the ab plane": 0.43, "along c": 0.3}, "electron_density_of_states_mass_mₑ": 0.56, "effective_density_of_conduction_states_at_300_K_per_cm3": 1.1e+19, "conduction_bottom_at": "near k = (0, 0, 0.37)", "distance_to_the_next_conduction_band_eV": 0.16, "hole_mass_mₑ": 0.93, "hole_masses_by_direction_mₑ": {"in the ab plane": 0.95, "along c": 0.89}, "hole_density_of_states_mass_mₑ": 3.5, "effective_density_of_valence_states_at_300_K_per_cm3": 1.7e+20, "valence_top_at": "near k = (0.92, 0, 0.23)", "distance_to_the_next_valence_band_eV": 0.0}, "ground_state": {"method": "r²SCAN", "program": "dft", "energy_above_hull_meV_per_atom": 14, "magnetic_order": "none"}, "run_times": {"this_property": ["r²SCAN single point with band energies, 6 runs (26 atoms, 24 k-points): from 16 s (bands at 28 k-points) to 37 s (bands at 255 k-points) on 16 vCPUs, summing to 2.9 min.", "r²SCAN single point with band energies (26 atoms, 24 k-points, bands at 1 k-point): 8 s on 4 vCPUs (AMD EPYC).", "BoltzTraP2, band interpolation and Boltzmann transport (26 atoms, 8 bands, 696 irreducible k-points): 19 s on 4 vCPUs (AMD EPYC).", "Together these used 48 vCPU-minutes."]}}